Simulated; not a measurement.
{"film": "amorphous In–Ga–Zn oxide (In:Ga:Zn = 3:2:1)", "defect": "an added H₂ molecule", "series": "H₂ molecules in amorphous In–Ga–Zn oxide (In:Ga:Zn = 3:2:1), from site to site", "method": "Plane-wave PAW DFT in our DFT code, at the one k-point (¼, ¼, ¼) and at the film's own fixed lattice. r²SCAN found the structures, with the middle of a smooth cutoff at 330 eV in the searches and then at 540 eV. HSE06, DD-PBE0 and HISS are single points at those structures, at 510 eV. DD-PBE0 has 1/ε∞ = 0.267 of exact exchange, by the film's calculated ε∞, and HISS is a double range-separated hybrid. An even number of electrons was relaxed without spin, and then tested for a lower magnetic state in r²SCAN, but in the hybrids only at saddles with a narrow gap. \"HSE06, relaxed\" is no single point, but has each structure converged again in HSE06. At each charge DFT relaxed starting structures about the site, and for a full shell that stayed there a learned potential proposed more. The lowest form at the site was taken, which needn't be the lowest in the cell. Where hops were searched, it then settled, step by step, into any lower minimum that it reaches with its electrons kept, either over less than 0.2 eV or, if that minimum is no hop away, by a way no higher than its lowest hop. Values are for the settled form unless they say otherwise. Only intact H₂ was searched, and a split pair may lie lower. Its turning is treated as a harmonic vibration, which is crude in a wide void. A hop moves an O or H by over 1.5 Å to another site, or changes what an H is bonded to. It keeps any trapped electrons at every minimum and saddle on its way, and in r²SCAN has a barrier back of at least 0.15 eV. Its barrier is r²SCAN's highest saddle over the start, with no zero-point energy or correction for images. Where it has several, those within 0.1 eV of that one were tested too, and some lower ones, as where its prefactor is large. Its rate adds the waiting time over any of them that lengthens the wait by a quarter or more in some method. An untested one may still be the slowest. A rate is along that one way, and counts no time in any minimum but the start. A hop's end may fall further. A single hop may be undone, so these aren't the activation energies of diffusion. Climbing-image nudged elastic bands (NEBs) ran towards the likeliest neighbouring minima. A saddle was sought at each hump, and any that converged was relaxed down both sides, until saddles, or NEBs with no hump, joined the two ends, or a few rounds had run. The lowest hops found are given, with each sort of end in turn. Rates are from harmonic transition-state theory with quantum modes and no thermal expansion, times Skodje and Truhlar's tunnelling factor for a parabolic barrier. A prefactor is one saddle's rate divided by exp(−barrier/kT), so it includes the zero-point energy, which the barrier leaves out. Every method's rate has r²SCAN's prefactor, in which any other mode within 15 cm⁻¹ of zero counts as 15. The modes are the whole cell's, at the lower cutoff. Structures and charges are r²SCAN's. In, Ga and Zn count as bonded to O within 2.65, 2.35 and 2.5 Å, and to H within 2.45, 2.2 and 2.25. A bond to O is broken or made if it passes that by 0.15 Å on both sides. Coordinates are in Å from the O, the vacant site, the H or the middle of two H.", "film's_making": "The film is modelled by 8 cubic, periodic and stoichiometric cells of 174 atoms, with no surface and no hydrogen of their own. A learned potential cooled each from a melt, at 10 K/ps from 1,900 to 700 K, at no pressure. r²SCAN relaxed the cells to zero pressure, though a cube keeps a shear stress of about 1 GPa, and aged them: it put a vacancy (neutral, and +2) or a proton at each O, or a hydride beside each metal atom, relaxed, undid that and relaxed again, and kept any form that was over 0.04 eV lower with no O–O or metal–metal bond. A wider search can still find lower ones. A sputtered or ALD film isn't made so, and its structure may differ.", "known_errors": "At 34 sites r²SCAN's search was repeated with twice the effort and another seed. Of their 50 lowest barriers, 37 stayed within 0.05 eV. The rest moved by a median of 24%, and three several-fold, mostly as the defect began in another form. At the full cutoff and with opposite finite differences, 12 hops' r²SCAN prefactors moved by 0.08 of a decade (root mean square; 20%), but the harmonic approximation itself wasn't tested. Converged again in cells eight times as large, in r²SCAN at the lower cutoff, 61 barriers moved by 0.10 eV (root mean square; 12% of their mean), and most where the defect rearranges the film widely. Nine more had saddles whose filled level lay over r²SCAN's conduction edge or within 0.3 eV of it, and at least four of those ionised. Even with their electrons kept at the defect, the nine fell by 25% on average (17% in HSE06 at those structures), and two by over 75%. At the same structures, 31 r²SCAN barriers differed in VASP by 0.05 eV (root mean square; 6%). Against the RPA at the same structures, 36 barriers of defects with H were on average 12% lower in r²SCAN, and 7 to 8% in HSE06 and DD-PBE0, while HISS's scattered by 12%. For 24 of bare vacancies, the root mean square difference was 5% in HSE06 and DD-PBE0, 10% in r²SCAN and 14% in HISS.", "lab_check": "We found no measured barrier or rate that is known to be this defect's, so these values are unchecked. Models of films' anneals and transistors' drift that were built on like calculations have missed their tests against measurements.", "cell": {"atoms": "In36 Ga24 Zn12 O102", "side_Å": 13.07, "film's_density_g/cm³": 6.15}, "site": "cell 1, site 126, an O that was chosen beside its cell's widest void", "charges": [{"charge": "0", "start": {"hydrogen_is": "H₂", "hydrogen": [{"nearest_O_Å": 2.276, "other_H_Å": 0.749, "Bader_charge_e": 0.06}, {"nearest_O_Å": 2.492, "other_H_Å": 0.749, "Bader_charge_e": -0.08}]}, "search": "33 relaxations at neighbouring places, 24 NEBs and 27 saddles", "ionising": "It can give electrons to the conduction band, as it becomes two hydroxyls. In r²SCAN the lowest such way found has its top 1.36 eV over the start. That is only an upper bound, and has no rate, since the band lies well over its true edge at this k-point.", "hops": [{"hop": "from H₂ to one H on metal and a hydroxyl", "saddles_on_the_way": 1, "H_moves_Å": [1.28, 1.94], "film's_change": {"furthest_move": "In by 0.44 Å"}, "saddle": {"its_unstable_mode_moves_most": "H", "hydrogen": [{"nearest_O_Å": 2.212, "its_metals": "In at 2.25 Å (5 O)", "other_H_Å": 0.984, "Bader_charge_e": -0.41}, {"nearest_O_Å": 1.27, "next_O_Å": 2.7, "between_those_O_Å": 3.17, "nearest_O's_metals": "In at 2.18 Å (6 O), In at 2.20 Å (5 O), In at 2.25 Å (5 O)", "other_H_Å": 0.984, "Bader_charge_e": 0.37}], "atoms_within_3.5_Å_of_the_moving_H_xyz": "H 0.00 0.00 0.00; H -0.70 -0.55 -0.42; O 1.12 0.27 0.54; In 1.09 -1.89 -0.10; In 0.63 -0.16 2.62; O 0.43 1.02 -2.46; O -1.53 2.29 0.00; O 0.49 -2.12 1.78; Ga -0.61 2.40 -1.56; In 2.42 1.88 -0.21; O 1.59 -1.74 -2.11; Ga 2.00 0.07 -2.52; Zn -1.33 -0.07 -2.95; Ga -2.32 -2.30 -0.70; O 0.84 3.25 -0.45; O 0.13 1.94 2.78; O -2.72 -0.95 -1.91; O -0.68 -3.22 -1.07; O -1.70 -0.31 3.00", "imaginary_wavenumber_cm⁻¹": 1086}, "end": {"hydrogen_is": "one H on metal and a hydroxyl", "hydrogen": [{"nearest_O_Å": 2.451, "its_metals": "Ga at 1.82 Å (4 O), In at 1.96 Å (5 O)", "other_H_Å": 2.24, "Bader_charge_e": -0.48}, {"nearest_O_Å": 0.98, "next_O_Å": 2.08, "between_those_O_Å": 3.04, "nearest_O's_metals": "In at 2.27 Å (6 O), In at 2.29 Å (5 O), In at 2.30 Å (5 O)", "other_H_Å": 2.24, "Bader_charge_e": 0.59}]}, "end_over_the_start_eV": {"r²SCAN": -0.19, "HSE06": -0.18, "DD-PBE0": -0.18, "HISS": -0.06, "HSE06, relaxed": -0.18}, "barrier_eV": {"r²SCAN": 0.53, "HSE06": 0.58, "DD-PBE0": 0.59, "HISS": 0.71, "HSE06, relaxed": 0.6}, "barrier's_range_across_methods": {"eV": 0.19, "percent_of_their_mean": 31}, "zero-point_change_eV": -0.07, "rates": {"100 °C": {"prefactor_THz": 33.0, "log10_of_the_rate_per_second": {"r²SCAN": 6.4, "HSE06": 5.7, "DD-PBE0": 5.5, "HISS": 3.9, "HSE06, relaxed": 5.5}, "range_in_decades": 2.5, "H's_rate_over_D's": 4.2}, "250 °C": {"prefactor_THz": 10.0, "log10_of_the_rate_per_second": {"r²SCAN": 7.9, "HSE06": 7.4, "DD-PBE0": 7.3, "HISS": 6.1, "HSE06, relaxed": 7.3}, "range_in_decades": 1.8, "H's_rate_over_D's": 2.9}, "400 °C": {"prefactor_THz": 5.4, "log10_of_the_rate_per_second": {"r²SCAN": 8.8, "HSE06": 8.4, "DD-PBE0": 8.3, "HISS": 7.4, "HSE06, relaxed": 8.3}, "range_in_decades": 1.4, "H's_rate_over_D's": 2.4}}}, {"hop": "from H₂ to one H on metal and a hydroxyl", "saddles_on_the_way": 1, "H_moves_Å": [1.12, 0.89], "film's_change": {"furthest_move": "In by 0.72 Å", "move_over_0.5_Å": "1 In and 1 O", "bonds_broken": "1 In–O", "bonds_made": "1 In–O"}, "saddle": {"its_unstable_mode_moves_most": "H", "hydrogen": [{"nearest_O_Å": 1.251, "next_O_Å": 2.74, "between_those_O_Å": 3.23, "nearest_O's_metals": "Ga at 1.90 Å (5 O), Zn at 2.00 Å (4 O), In at 2.25 Å (6 O)", "other_H_Å": 1.022, "Bader_charge_e": 0.42}, {"nearest_O_Å": 2.271, "its_metals": "Ga at 2.05 Å (4 O)", "other_H_Å": 1.022, "Bader_charge_e": -0.43}], "atoms_within_3.5_Å_of_the_moving_H_xyz": "H 0.00 0.00 0.00; H 0.06 -1.02 -0.08; O -0.11 1.25 -0.01; Ga 0.77 1.75 -1.62; Zn -1.99 1.63 0.56; O 2.66 -0.32 0.58; O -2.76 -0.11 0.27; Ga -0.94 -2.69 -0.73; O -1.40 -1.53 -2.13; O -0.65 1.19 -2.79; O -0.35 -0.91 2.95; O 1.75 0.40 -2.56; In 0.85 2.87 1.21; Zn -0.04 -0.60 -3.18; In -2.20 -1.43 1.97; In 2.00 -0.75 2.54; O 2.10 2.61 -0.48; O 1.48 1.34 2.74; In 2.53 -2.27 -0.14", "imaginary_wavenumber_cm⁻¹": 1067}, "end": {"hydrogen_is": "one H on metal and a hydroxyl", "hydrogen": [{"nearest_O_Å": 0.978, "next_O_Å": 2.27, "between_those_O_Å": 3.06, "nearest_O's_metals": "Ga at 1.96 Å (5 O), Zn at 2.06 Å (4 O), In at 2.26 Å (6 O)", "other_H_Å": 2.106, "Bader_charge_e": 0.61}, {"nearest_O_Å": 2.571, "its_metals": "Ga at 1.64 Å (4 O)", "other_H_Å": 2.106, "Bader_charge_e": -0.46}]}, "end_over_the_start_eV": {"r²SCAN": 0.08, "HSE06": 0.14, "DD-PBE0": 0.15, "HISS": 0.35, "HSE06, relaxed": 0.11}, "barrier_eV": {"r²SCAN": 0.61, "HSE06": 0.69, "DD-PBE0": 0.71, "HISS": 0.87, "HSE06, relaxed": 0.68}, "barrier's_range_across_methods": {"eV": 0.26, "percent_of_their_mean": 36}, "zero-point_change_eV": -0.09, "rates": {"100 °C": {"prefactor_THz": 83.0, "log10_of_the_rate_per_second": {"r²SCAN": 5.7, "HSE06": 4.7, "DD-PBE0": 4.4, "HISS": 2.2, "HSE06, relaxed": 4.7}, "range_in_decades": 3.5, "H's_rate_over_D's": 4.8}, "250 °C": {"prefactor_THz": 21.0, "log10_of_the_rate_per_second": {"r²SCAN": 7.5, "HSE06": 6.7, "DD-PBE0": 6.5, "HISS": 5.0, "HSE06, relaxed": 6.7}, "range_in_decades": 2.5, "H's_rate_over_D's": 3.2}, "400 °C": {"prefactor_THz": 10.0, "log10_of_the_rate_per_second": {"r²SCAN": 8.4, "HSE06": 7.9, "DD-PBE0": 7.7, "HISS": 6.5, "HSE06, relaxed": 7.9}, "range_in_decades": 1.9, "H's_rate_over_D's": 2.6}}}, {"hop": "H₂ moves to another place", "saddles_on_the_way": 1, "H_moves_Å": [4.01, 4.16], "film's_change": {"furthest_move": "O by 0.70 Å", "move_over_0.5_Å": "1 O and 1 Zn", "bonds_broken": "1 Zn–O"}, "saddle": {"its_unstable_mode_moves_most": "H", "hydrogen": [{"nearest_O_Å": 2.17, "its_metals": "Zn at 2.16 Å (3 O), In at 2.26 Å (5 O), In at 2.41 Å (6 O)", "other_H_Å": 0.75, "Bader_charge_e": -0.04}, {"nearest_O_Å": 2.078, "its_metals": "Zn at 2.19 Å (3 O), In at 2.41 Å (5 O), In at 2.44 Å (6 O)", "other_H_Å": 0.75, "Bader_charge_e": 0.03}], "atoms_within_3.5_Å_of_the_moving_H_xyz": "H 0.00 0.00 0.00; H -0.60 0.26 0.36; O 0.76 1.11 -1.58; Zn -1.12 0.97 -1.62; O 0.66 -1.53 1.57; O -1.85 -0.76 -1.35; In 0.55 0.51 2.29; In -1.19 -2.07 0.51; O -0.06 2.18 1.23; O 2.48 0.74 1.28; In 1.79 2.35 -0.25; O -2.59 -0.86 1.33; In 2.97 -1.36 1.09", "imaginary_wavenumber_cm⁻¹": 79}, "end": {"hydrogen_is": "H₂", "hydrogen": [{"nearest_O_Å": 2.033, "other_H_Å": 0.755, "Bader_charge_e": 0.02}, {"nearest_O_Å": 1.91, "its_metals": "Zn at 2.13 Å (3 O)", "other_H_Å": 0.755, "Bader_charge_e": -0.06}]}, "end_over_the_start_eV": {"r²SCAN": 0.92, "HSE06": 0.99, "DD-PBE0": 1.0, "HISS": 1.09, "HSE06, relaxed": 0.99}, "barrier_eV": {"r²SCAN": 1.23, "HSE06": 1.27, "DD-PBE0": 1.27, "HISS": 1.3, "HSE06, relaxed": 1.27}, "barrier's_range_across_methods": {"eV": 0.07, "percent_of_their_mean": 6}, "zero-point_change_eV": 0.05, "rates": {"100 °C": {"prefactor_THz": 0.31, "log10_of_the_rate_per_second": {"r²SCAN": -5.1, "HSE06": -5.6, "DD-PBE0": -5.7, "HISS": -6.0, "HSE06, relaxed": -5.7}, "range_in_decades": 0.9, "H's_rate_over_D's": 0.8}, "250 °C": {"prefactor_THz": 0.43, "log10_of_the_rate_per_second": {"r²SCAN": -0.2, "HSE06": -0.6, "DD-PBE0": -0.6, "HISS": -0.9, "HSE06, relaxed": -0.6}, "range_in_decades": 0.7, "H's_rate_over_D's": 0.9}, "400 °C": {"prefactor_THz": 0.5, "log10_of_the_rate_per_second": {"r²SCAN": 2.5, "HSE06": 2.2, "DD-PBE0": 2.2, "HISS": 2.0, "HSE06, relaxed": 2.2}, "range_in_decades": 0.5, "H's_rate_over_D's": 1.0}}}]}], "note_on_the_runs": "A run of rough relaxations has up to four, with the time of all and the steps of the longest.", "run_times": ["rough r²SCAN relaxations of a search, in our DFT code, 9 runs (176 atoms): 146 to 618 s each on 8 vCPUs (AMD EPYC).", "rough r²SCAN bands, with their saddles and descents, in our DFT code, 24 runs (176 atoms): 145 to 2,739 s each on 8 vCPUs (AMD EPYC).", "r²SCAN saddle search and single point, in our DFT code, 4 runs (176 atoms): 196 to 435 s each on 8 vCPUs (AMD EPYC).", "single points in HSE06, DD-PBE0, HISS, with the search for lower states, in our DFT code, 6 runs (176 atoms): 38 to 48 s each on one H200.", "HSE06 saddle search and single point, in our DFT code, 3 runs (176 atoms): 32 to 34 s each on one H200.", "r²SCAN relaxation and single point, in our DFT code, 3 runs (176 atoms): 161 to 316 s each on 8 vCPUs (AMD EPYC).", "HSE06 relaxation and single point, in our DFT code, 3 runs (176 atoms): 23 to 30 s each on one H200.", "the whole cell's rough r²SCAN force constants, by finite differences, in our DFT code, 4 runs (176 atoms): 179 to 196 s each on one H200."]}